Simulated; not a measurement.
{"series": "Pairs of an interstitial H with a defect on a site of Zn in wurtzite ZnO, at the charge 0", "what_changes": "the partner", "about": "These values are gathered from the members' own records, and the series may have further members that aren't given here. A pair of members is compared in the methods that have both. The methods disagree on it if two put it in opposite orders, each by more than any stated margin, and it's otherwise too close to tell if one is within that margin. Signs are counted likewise. A percentage is null where the mean size is within the margin. Agreement between methods doesn't show that they're right.", "quantities": [{"quantity": "the relaxation volume, in Å³", "methods_and_checks": ["Plane-wave PAW DFT, from supercells' stresses, with each method on its own lattice. Against measurements, and as a share of their mean size, HSE06 missed the volumes of 12 dopants in Si, Ge, GaAs and diamond by 20% on average, the pressure shifts of 16 levels in Si, Ge, GaAs and InP by 19%, and the traceless dipoles of 6 defects in Si and diamond by 26%, with every clear sign right. Most of those levels' shifts are largely the band's own. No other host was checked, and so no oxide or nitride."], "members": [{"member": "Ag on a site of Zn", "HSE06": 12.9, "DD-r²SCAN": 12.4, "r²SCAN": 12.3}, {"member": "Cu on a site of Zn", "HSE06": 6.8, "DD-r²SCAN": 6.2, "r²SCAN": 6.2}, {"member": "Li on a site of Zn", "HSE06": 2.1, "DD-r²SCAN": 1.8, "r²SCAN": 1.9}, {"member": "Na on a site of Zn", "HSE06": 9.4, "DD-r²SCAN": 8.9, "r²SCAN": 9.0}, {"member": "a vacancy of Zn", "HSE06": 2.4, "DD-r²SCAN": 1.7, "HSEsol": 0.8}], "agreement": {"margin": 0.7, "all methods": {"on_each_member's_sign": {"agree": 5, "disagree": 0}, "on_each_pair's_order": {"agree": 9, "disagree": 0, "too_close_to_tell": 1}}, "DD-r²SCAN against HSE06": {"on_each_member's_sign": {"agree": 5, "disagree": 0}, "on_each_pair's_order": {"agree": 9, "disagree": 0, "too_close_to_tell": 1}, "mean_difference": -0.52, "mean_absolute_difference_as_percent_of_the_mean_size": 7.7, "mean_absolute_difference_in_changes_between_members_as_percent_of_their_mean_size": 3.1}, "r²SCAN against HSE06": {"on_each_member's_sign": {"agree": 4, "disagree": 0}, "on_each_pair's_order": {"agree": 6, "disagree": 0}, "mean_difference": -0.45, "mean_absolute_difference_as_percent_of_the_mean_size": 5.8, "mean_absolute_difference_in_changes_between_members_as_percent_of_their_mean_size": 4.0}}}]}